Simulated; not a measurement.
{"property": "local vibrational modes of a defect", "host": "wurtzite GaN", "formula": "GaN", "defect": "B on a site of Ga paired with an interstitial Be", "symbol": "B_Ga–Be_i", "charge": "0", "space_group_of_the_host": "P6_3mc", "series": ["Local modes of B on a site of Ga paired with another defect, in wurtzite GaN", "Local modes of B_Ga–Be_i in wurtzite GaN, by charge", "Local modes of B_Ga–Be_i(0) across hosts"], "method": "Every value is calculated by DFT, and not measured, in the plane-wave PAW program VASP 6.6.1, and is in the meta-GGA r²SCAN unless it's under another method's name. The cell has 72 sites, on the lattice of r²SCAN in our DFT code, with one mean-value k-point, a cutoff of 500 eV and the PAW files B_GW, Be, Ga_d_GW and N_GW_new. Each run began with a rough one in PBEsol. The form and spin that it starts from were the lowest at this charge in HSE06, in a search of many sites, shapes and spins in our DFT code, on an earlier build, in which this charge is stable for some Fermi levels. That leaves out states whose carrier spreads into the host's bands. Such a search misses a lower form in about 4% of cases. r²SCAN relaxed that start, and moved each light atom (B#2 and Be#1) by ±0.02 Å along three axes. The other force constants began as the perfect supercell's in r²SCAN, with guessed springs for new bonds. Those that a local mode needs were then calculated, by further moves along it, until at least 95% of it lay along calculated moves. That analysis is by our own code. To compare methods, the screened hybrid HSE06 and the GGAs PBEsol and RPBE were each set to relax the defect in that cell, and to move it there along the highest of those modes, up to three (only the highest of a degenerate set), allowing for a small change in their shape. All keep that one lattice. Each method's own would change its values. There is no dispersion term, spin–orbit coupling, temperature or zero-point expansion of the lattice.", "lab_check": "For modes of heavier atoms, r²SCAN passed a check against 45 measured lines in semiconductors, with none in an oxide. It found no mode for one. Its harmonic values of the rest were 2.0% off on average and 9% at worst, and its changes between defects in one host were 8% off, with the right sign in 269 of the 270 that were over 3%. HSE06 was about 2% off, and PBEsol and RPBE 3 to 4% too low. Over both H and heavier atoms, 45 isotope shifts were 4.6% off. Most of the measured lines were read in abstracts, reviews and tables, and no mode in a gap of the host's bands was among them.", "known_error": "In 95 defects in oxides, nitrides and other crystals with wide gaps, a cell of about twice this size changed local modes by 0.5% on average and 2.6% at most, but for one that relaxed otherwise. A 2×2×2 k-mesh changed those of about 120 defects by 0.2% on average and 3% at most. Harder PAW files at 950 eV changed 115 defects' modes by 0.5% on average and 7% at most. Moving every atom changed three defects' by at most 0.2%. A mode near a band's edge can count as local in one cell and not in another, and one can be missed if it's weakly localised, above all in a gap, or if it lies mostly on a displaced neighbour. Under 1,000 cm⁻¹ HSE06's values, which come from its forces, are now and then rough. ", "definitions": "A local mode here lies outside the perfect crystal's phonon bands (over 1% above their top, or in a gap and 2.5% clear of them), and has at least 30% of its kinetic energy on the light atoms and their neighbours. The defect's other atoms may have modes of their own, which are given apart, and only where they were calculated and lie over 2% above the bands. The point group is that of the atoms within about 3 Å of the defect, to 0.05 Å. Modes that it makes degenerate are given as one, at their mean, since the cell's shape and its k-points can split them, and can lower the point group too. Wavenumbers are harmonic unless they're called anharmonic, and are for each element's commonest isotope. Whether a mode shows in infrared absorption or Raman scattering isn't calculated. A light atom's force constants and own wavenumbers are with every other atom held, along its three principal axes, and aren't lines of a spectrum. Its quartiles are those of the wavenumbers among which its kinetic energy along that axis is shared once all atoms move. Inside the host's bands these are rough, since they rest mostly on the perfect crystal's force constants, and are no sharp lines. A small v is a vacancy.", "structure_in_r²SCAN": {"shape": "One Be lies between the sites, with 2 N at 1.64 to 1.65 Å, 1 B at 1.99 Å and 1 Ga at 2.09 Å. One B lies 0.87 Å from a 4-fold site of Ga, with 3 N at 1.43 to 1.53 Å and 1 Be at 1.99 Å. Those two atoms are 1.99 Å apart. Of the host's other atoms, these have drawn apart: Ga–N from 1.95 to 2.95 Å.", "point_group": "C1, but within 0.15 Å of Cs", "atoms_Å": {"Be#1": "0.000 0.000 0.000", "B#2": "1.499 -0.898 -0.943", "N#3": "1.343 -0.807 0.479", "N#4": "0.920 -2.166 -1.555", "N#5": "2.307 0.244 -1.551", "N#6": "-0.828 0.468 -1.352", "Ga#7": "-0.930 0.545 1.793", "N#8": "-0.921 2.457 1.119", "N#9": "-2.569 -0.449 1.111"}, "largest_force_left_eV/Å": 0.007}, "electrons_in_r²SCAN": {"net_spin_μB": 0, "least_gap_within_one_spin_at_the_k_point_eV": 1.7, "energies_of_other_net_spins_above_it_unrelaxed_eV": {"2 μB": 1.74}}, "top_of_the_host's_phonon_bands_in_r²SCAN": "742 cm⁻¹, from the force constants of a perfect cell of 156 sites. Those lack the long-range field of the longest longitudinal optical waves, which may lie higher, or in a gap. Without that field a gap among the optical bands can also close, and a mode in it then isn't listed.", "local_modes": [{"r²SCAN_wavenumber_cm⁻¹": 1184, "degeneracy": 1, "lies": "59% above the host's phonon bands", "motion": "It mainly stretches N#3–B#2.", "shares_of_its_kinetic_energy": {"B#2": 0.59, "N#3": 0.36, "Be#1": 0.03}, "moves_for_a_longest_of_1": {"Be#1": "-0.22 0.13 -0.07", "B#2": "0.11 -0.08 -0.99", "N#3": "0.05 -0.03 0.69", "N#4": "0.02 0.02 0.10", "N#5": "0.00 -0.02 0.09"}, "changes_of_bonds_with_those_moves": {"B#2–N#3": 1.68, "B#2–N#4": -0.48, "B#2–N#5": -0.45, "Be#1–B#2": 0.79, "Be#1–N#3": 0.52, "Be#1–N#6": -0.24}, "direction_of_B#2's_move": "8° from the c axis", "isotopes_in_r²SCAN": [{"change": "¹⁰B in place of ¹¹B at B#2", "wavenumber_cm⁻¹": 1218, "shift_cm⁻¹": 34.5}, {"change": "¹⁵N in place of ¹⁴N at N#3", "wavenumber_cm⁻¹": 1170, "shift_cm⁻¹": -13.8}], "by_method_cm⁻¹": {"r²SCAN": 1184, "HSE06": 1211, "PBEsol": 1172, "RPBE": 1180}, "methods'_range_as_%_of_their_mean": 3.3}, {"r²SCAN_wavenumber_cm⁻¹": 974, "degeneracy": 1, "lies": "31% above the host's phonon bands", "shares_of_its_kinetic_energy": {"B#2": 0.64, "N#4": 0.16, "N#5": 0.15}, "moves_for_a_longest_of_1": {"Be#1": "0.04 0.06 -0.01", "B#2": "0.50 0.87 0.00", "N#3": "-0.06 -0.09 0.02", "N#4": "-0.20 -0.35 -0.21", "N#5": "-0.19 -0.33 0.19"}, "changes_of_bonds_with_those_moves": {"B#2–N#4": 1.36, "B#2–N#5": -1.34}, "direction_of_B#2's_move": "90° from the c axis", "isotopes_in_r²SCAN": [{"change": "¹⁰B in place of ¹¹B at B#2", "wavenumber_cm⁻¹": 1005, "shift_cm⁻¹": 31.0}], "by_method_cm⁻¹": {"r²SCAN": 974, "HSE06": 1001, "PBEsol": 984, "RPBE": 1000}, "methods'_range_as_%_of_their_mean": 2.7}, {"r²SCAN_wavenumber_cm⁻¹": 930, "degeneracy": 1, "lies": "25% above the host's phonon bands", "shares_of_its_kinetic_energy": {"Be#1": 0.66, "N#3": 0.21, "N#6": 0.06, "B#2": 0.03}, "moves_for_a_longest_of_1": {"Be#1": "-0.85 0.52 -0.08", "B#2": "0.12 -0.06 0.12", "N#3": "0.34 -0.21 -0.21", "N#4": "0.02 0.07 0.07", "N#5": "-0.05 -0.05 0.07", "N#6": "0.13 -0.08 0.18"}, "changes_of_bonds_with_those_moves": {"B#2–N#3": -0.36, "Be#1–B#2": 0.9, "Be#1–N#3": 1.3, "Be#1–N#6": -0.87, "Be#1–Ga#7": -0.47}, "direction_of_Be#1's_move": "85° from the c axis", "isotopes_in_r²SCAN": [{"change": "¹⁰B in place of ¹¹B at B#2", "wavenumber_cm⁻¹": 931, "shift_cm⁻¹": 1.2}, {"change": "¹⁵N in place of ¹⁴N at N#3", "wavenumber_cm⁻¹": 923, "shift_cm⁻¹": -6.5}], "by_method_cm⁻¹": {"r²SCAN": 930, "HSE06": 940, "PBEsol": 917, "RPBE": 936}, "methods'_range_as_%_of_their_mean": 2.5}, {"r²SCAN_wavenumber_cm⁻¹": 848, "degeneracy": 1, "lies": "14% above the host's phonon bands", "shares_of_its_kinetic_energy": {"N#5": 0.34, "N#4": 0.33, "N#3": 0.19, "B#2": 0.07, "Be#1": 0.04}, "moves_for_a_longest_of_1": {"Be#1": "-0.34 0.21 0.09", "B#2": "-0.04 -0.01 0.49", "N#3": "0.13 -0.09 0.73", "N#4": "-0.26 -0.52 -0.79", "N#5": "0.33 0.50 -0.80", "N#8": "-0.04 0.03 0.01", "N#9": "-0.05 0.02 0.01"}, "changes_of_bonds_with_those_moves": {"B#2–N#3": 0.21, "B#2–N#4": 1.03, "B#2–N#5": 1.09, "Be#1–B#2": 0.13, "Be#1–N#3": 0.72, "Be#1–N#6": -0.16, "Be#1–Ga#7": -0.31}, "isotopes_in_r²SCAN": [{"change": "¹⁰B in place of ¹¹B at B#2", "wavenumber_cm⁻¹": 851, "shift_cm⁻¹": 2.5}]}, {"r²SCAN_wavenumber_cm⁻¹": 815, "degeneracy": 1, "lies": "10% above the host's phonon bands", "motion": "It's shared by Be#1 and B#2.", "shares_of_its_kinetic_energy": {"Be#1": 0.49, "N#6": 0.25, "B#2": 0.15}, "moves_for_a_longest_of_1": {"Be#1": "-0.16 0.11 0.98", "B#2": "0.43 -0.24 -0.05", "N#3": "-0.01 0.02 -0.08", "N#4": "-0.12 0.03 0.02", "N#5": "-0.09 0.08 0.03", "N#6": "-0.15 0.09 -0.55", "Ga#7": "0.03 -0.01 -0.06"}, "changes_of_bonds_with_those_moves": {"Be#1–B#2": 1.09, "Be#1–N#3": -0.15, "Be#1–N#6": 1.24, "Be#1–Ga#7": -1.0}, "direction_of_Be#1's_move": "11° from the c axis", "isotopes_in_r²SCAN": [{"change": "¹⁰B in place of ¹¹B at B#2", "wavenumber_cm⁻¹": 822, "shift_cm⁻¹": 6.8}, {"change": "¹⁵N in place of ¹⁴N at N#6", "wavenumber_cm⁻¹": 809, "shift_cm⁻¹": -6.5}]}, {"r²SCAN_wavenumber_cm⁻¹": 773, "degeneracy": 1, "lies": "4% above the host's phonon bands, but so near them that the longest longitudinal optical waves, which the cell lacks, may reach it", "motion": "It's mostly a motion of other atoms, with under a tenth of its kinetic energy on B#2 and Be#1.", "shares_of_its_kinetic_energy": {"N#3": 0.42, "N#4": 0.21, "N#5": 0.21, "B#2": 0.04}, "moves_for_a_longest_of_1": {"Be#1": "-0.08 -0.08 -0.01", "B#2": "-0.16 -0.29 -0.01", "N#3": "0.50 0.87 0.00", "N#4": "-0.08 -0.16 -0.68", "N#5": "-0.09 -0.15 0.68", "N#6": "0.05 0.06 0.02"}, "changes_of_bonds_with_those_moves": {"B#2–N#4": 0.14, "B#2–N#5": -0.13}, "isotopes_in_r²SCAN": [{"change": "¹⁰B in place of ¹¹B at B#2", "wavenumber_cm⁻¹": 774, "shift_cm⁻¹": 1.2}]}, {"r²SCAN_wavenumber_cm⁻¹": 506, "degeneracy": 1, "lies": "in the gap between the host's phonon bands, from 342 to 538 cm⁻¹", "motion": "It's mostly a motion of other atoms, with under a tenth of its kinetic energy on B#2 and Be#1.", "shares_of_its_kinetic_energy": {"N#5": 0.39, "N#4": 0.37, "N#3": 0.07}, "moves_for_a_longest_of_1": {"Be#1": "0.06 0.10 -0.03", "B#2": "0.08 0.11 0.00", "N#3": "0.23 0.37 0.00", "N#4": "-0.83 0.43 0.26", "N#5": "0.82 -0.52 -0.26", "N#6": "0.10 0.15 -0.02", "N#8": "0.01 -0.06 0.03"}}, {"r²SCAN_wavenumber_cm⁻¹": 498, "degeneracy": 1, "lies": "in the gap between the host's phonon bands, from 342 to 538 cm⁻¹", "motion": "It's mostly a motion of other atoms, with under a tenth of its kinetic energy on B#2 and Be#1.", "shares_of_its_kinetic_energy": {"N#6": 0.18, "N#8": 0.16, "N#9": 0.14, "N#4": 0.12, "N#5": 0.11, "N#3": 0.08, "Be#1": 0.04}, "moves_for_a_longest_of_1": {"Be#1": "0.21 -0.17 -0.49", "B#2": "0.04 -0.05 0.08", "N#3": "0.55 -0.35 0.07", "N#4": "-0.74 0.27 0.10", "N#5": "-0.59 0.49 0.14", "N#6": "-0.86 0.49 -0.11", "Ga#7": "-0.11 0.07 0.01", "N#8": "-0.08 -0.82 0.44", "N#9": "0.64 0.43 0.45"}, "changes_of_bonds_with_those_moves": {"Be#1–B#2": -0.45, "Be#1–N#3": 0.54, "Be#1–N#6": 0.42, "Be#1–Ga#7": 0.63}}, {"r²SCAN_wavenumber_cm⁻¹": 471, "degeneracy": 1, "lies": "in the gap between the host's phonon bands, from 342 to 538 cm⁻¹", "shares_of_its_kinetic_energy": {"B#2": 0.33, "N#4": 0.16, "N#5": 0.13, "Be#1": 0.07, "N#3": 0.05, "N#6": 0.04, "Ga#7": 0.02}, "moves_for_a_longest_of_1": {"Be#1": "0.07 -0.05 -0.52", "B#2": "0.76 -0.43 0.48", "N#3": "0.09 -0.04 0.35", "N#4": "0.54 -0.21 0.20", "N#5": "0.41 -0.33 0.20", "N#6": "-0.14 0.08 -0.26", "Ga#7": "-0.06 0.04 0.08", "N#8": "-0.01 -0.15 0.06", "N#9": "0.13 0.08 0.05"}, "changes_of_bonds_with_those_moves": {"Be#1–B#2": 0.22, "Be#1–N#3": 0.26, "Be#1–Ga#7": 0.59}, "direction_of_B#2's_move": "61° from the c axis", "isotopes_in_r²SCAN": [{"change": "¹⁰B in place of ¹¹B at B#2", "wavenumber_cm⁻¹": 478, "shift_cm⁻¹": 6.9}]}, {"r²SCAN_wavenumber_cm⁻¹": 457, "degeneracy": 1, "lies": "in the gap between the host's phonon bands, from 342 to 538 cm⁻¹", "shares_of_its_kinetic_energy": {"N#3": 0.21, "B#2": 0.15, "N#6": 0.13, "N#4": 0.11, "N#5": 0.1, "Be#1": 0.07, "Ga#7": 0.02}, "moves_for_a_longest_of_1": {"Be#1": "-0.22 0.11 -0.70", "B#2": "0.17 -0.09 -0.93", "N#3": "-0.15 0.07 -0.99", "N#4": "0.28 -0.26 -0.62", "N#5": "0.35 -0.08 -0.61", "N#6": "-0.50 0.30 -0.51", "Ga#7": "-0.09 0.05 0.10", "N#8": "0.01 -0.05 0.00", "N#9": "0.07 0.03 0.01"}, "changes_of_bonds_with_those_moves": {"Be#1–B#2": 0.49, "Be#1–Ga#7": 0.61}, "isotopes_in_r²SCAN": [{"change": "¹⁰B in place of ¹¹B at B#2", "wavenumber_cm⁻¹": 460, "shift_cm⁻¹": 3.0}]}, {"r²SCAN_wavenumber_cm⁻¹": 411, "degeneracy": 1, "lies": "in the gap between the host's phonon bands, from 342 to 538 cm⁻¹", "shares_of_its_kinetic_energy": {"Be#1": 0.23, "N#5": 0.21, "N#4": 0.2, "B#2": 0.11, "N#3": 0.05}, "moves_for_a_longest_of_1": {"Be#1": "0.52 0.85 -0.01", "B#2": "0.32 0.55 0.00", "N#3": "0.21 0.33 0.00", "N#4": "0.50 0.55 -0.09", "N#5": "0.21 0.73 0.09", "N#6": "0.05 0.09 0.00", "N#8": "-0.01 0.07 0.00", "N#9": "0.08 0.04 0.01"}, "direction_of_Be#1's_move": "90° from the c axis", "isotopes_in_r²SCAN": [{"change": "¹⁰B in place of ¹¹B at B#2", "wavenumber_cm⁻¹": 413, "shift_cm⁻¹": 2.2}]}, {"r²SCAN_wavenumber_cm⁻¹": 381, "degeneracy": 1, "lies": "in the gap between the host's phonon bands, from 342 to 538 cm⁻¹", "shares_of_its_kinetic_energy": {"N#3": 0.35, "Be#1": 0.17, "N#6": 0.1, "B#2": 0.06}, "moves_for_a_longest_of_1": {"Be#1": "0.64 -0.42 0.41", "B#2": "0.28 -0.16 -0.32", "N#3": "0.84 -0.48 -0.26", "N#4": "0.09 -0.11 -0.16", "N#5": "0.14 -0.02 -0.16", "N#6": "0.34 -0.21 0.38", "Ga#7": "-0.05 0.04 0.01", "N#8": "0.00 -0.09 0.03", "N#9": "0.05 0.03 0.03"}, "changes_of_bonds_with_those_moves": {"Be#1–N#6": 0.23}, "isotopes_in_r²SCAN": [{"change": "¹⁰B in place of ¹¹B at B#2", "wavenumber_cm⁻¹": 382, "shift_cm⁻¹": 0.9}, {"change": "¹⁵N in place of ¹⁴N at N#3", "wavenumber_cm⁻¹": 376, "shift_cm⁻¹": -4.7}]}, {"r²SCAN_wavenumber_cm⁻¹": 371, "degeneracy": 1, "lies": "in the gap between the host's phonon bands, from 342 to 538 cm⁻¹", "shares_of_its_kinetic_energy": {"Be#1": 0.57, "N#5": 0.07, "B#2": 0.07, "N#4": 0.07}, "moves_for_a_longest_of_1": {"Be#1": "-0.52 -0.86 0.01", "B#2": "0.15 0.28 0.00", "N#3": "0.05 0.09 0.00", "N#4": "0.14 0.24 -0.02", "N#5": "0.13 0.25 0.02", "N#8": "0.01 -0.07 -0.01", "N#9": "-0.07 -0.04 0.00"}, "direction_of_Be#1's_move": "89° from the c axis", "isotopes_in_r²SCAN": [{"change": "¹⁰B in place of ¹¹B at B#2", "wavenumber_cm⁻¹": 372, "shift_cm⁻¹": 1.1}]}], "light_atoms_in_r²SCAN": [{"atom": "B#2", "neighbours_Å": {"N#3": 1.434, "N#4": 1.522, "N#5": 1.525, "Be#1": 1.985}, "principal_axes": [{"axis": "-0.14 0.10 0.99", "force_constant_eV/Å²": 38.4, "own_wavenumber_cm⁻¹": 974, "quartiles_cm⁻¹": [460, 1180, 1180]}, {"axis": "0.50 0.87 -0.02", "force_constant_eV/Å²": 27.9, "own_wavenumber_cm⁻¹": 830, "quartiles_cm⁻¹": [410, 970, 970]}, {"axis": "0.85 -0.49 0.17", "force_constant_eV/Å²": 16.0, "own_wavenumber_cm⁻¹": 628, "quartiles_cm⁻¹": [470, 640, 720]}]}, {"atom": "Be#1", "neighbours_Å": {"N#3": 1.638, "N#6": 1.653, "B#2": 1.985, "Ga#7": 2.092}, "principal_axes": [{"axis": "-0.85 0.52 0.04", "force_constant_eV/Å²": 23.1, "own_wavenumber_cm⁻¹": 835, "quartiles_cm⁻¹": [720, 930, 930]}, {"axis": "0.04 -0.01 1.00", "force_constant_eV/Å²": 14.9, "own_wavenumber_cm⁻¹": 670, "quartiles_cm⁻¹": [470, 710, 820]}, {"axis": "0.52 0.85 -0.01", "force_constant_eV/Å²": 4.89, "own_wavenumber_cm⁻¹": 384, "quartiles_cm⁻¹": [370, 370, 410]}]}], "bonds_by_method_Å": {"B#2–N#3": {"r²SCAN": 1.434, "HSE06": 1.431, "PBEsol": 1.443, "RPBE": 1.441}, "mean from Be#1 to N#3 and N#6": {"r²SCAN": 1.646, "HSE06": 1.65, "PBEsol": 1.653, "RPBE": 1.644}}, "host_crystal": {"primitive_cell_Å": ["3.1839 0.0000 0.0000", "-1.5920 2.7574 0.0000", "0.0000 0.0000 5.1846"], "supercell_matrices": {"72 sites": [[-2, 1, 1], [2, -1, 1], [3, 3, 1]]}}, "run_times": ["r²SCAN relaxation, force constants and local modes, in VASP, in the small cell (73 atoms): 8,275 s on 16 vCPUs (AMD EPYC).", "HSE06 relaxation and displacements, in VASP, in the small cell (73 atoms): 2,912 s on 32 vCPUs (AMD EPYC).", "PBEsol relaxation and displacements, in VASP, in the small cell (73 atoms): 707 s on 16 vCPUs (Intel Xeon).", "RPBE relaxation and displacements, in VASP, in the small cell (73 atoms): 726 s on 16 vCPUs (Intel Xeon).", "r²SCAN single point at another spin, in VASP, in the small cell (73 atoms): 202 s on 16 vCPUs (Intel Xeon)."]}